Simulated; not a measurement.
{"material": "Pm-3n V₃Sb(111) on Fm-3m HgF₂(111)", "family": "metals on semiconductors and insulators", "design": {"substrate": "HgF2", "film": "V3Sb", "fit": 1}, "method": "One abrupt interface between two stoichiometric slabs in vacuum, at 0 K, with the film strained to the substrate. Indices are on the axes of each space group's standard setting. Each crystal was relaxed beforehand in r²SCAN+rVV10 in VASP. The learned potential PET-MAD ranked its faces and endings, and with D3 chose the arrangement, and but for magnetic metals and some other magnets set the film's thinning and inner displacements and each slab's far face, which DFT holds as they are. r²SCAN+rVV10 in our DFT code (PAW, 480 eV, dipole correction) relaxed up to 6 Å on each side of the interface, and the same atoms of each slab alone, for up to three pairs of endings. The values are those of the pair with the highest work of separation less the cost of its two cuts, which is the potential's less what the bare slabs gain in DFT. Band edges are those of the unstrained bulk crystals in HSE06, plus any spin–orbit shift from r²SCAN in VASP, lined up by the atoms' potentials in each slab's middle, and followed to the interface along any field there.", "check_against_measurements": {"summary": "The barriers were compared with published measurements on 249 pairs, whatever face was measured and with a pair's two barriers related by its measured gap, and were 0.45 eV off for electrons and 0.53 for holes (root mean square), with the largest misses on wide gaps. Their differences between two substrates under one metal beat predicting none, though for electrons only narrowly without the gaps of over 5 eV, but those between two metals on one substrate didn't: they were 0.44 eV off against 0.38, though 70% of those measured at 0.2 eV or more had the right sign. The works were compared with those of 62 pairs, mostly from liquid drops on ceramics or glass and then raised by 28% (the median by which the solid metals' calculated surface energies exceed their liquids' measured surface tensions), and were 0.76 J/m² too high on average, most of all on nitrides, SiC and diamond, and their differences were worse than predicting none (1.04 against 0.54 J/m²). The dipole is unchecked. Where two metals' barriers were calculated to differ by 0.65 eV or more, the measured difference was typically a third of that, so a ranking of metals is the calculation's, and may not hold in real contacts. The 25 electron barriers that were calculated at 0.6 eV or less, with 1.5 eV or more for holes, were 0.5 eV too low on average. About a fifth of the library was added after this comparison: most of its magnets, ordered alloys and semimetals, every crystal of over 24 atoms, and those with Pr, Nd or a noble gas. Eleven electron barriers with those metals, seven of them Cr's, were then 0.77 eV off, or 0.43 without Cr on BN, which was 2.2 eV too low. Three more were stopped unfinished.", "properties": {"electron barrier": {"bar": "missed, with an error in a change of substrate of 0.63 eV, against a bar of 0.40 and 1.31 for predicting no change", "least_change_taken_as_resolved": "0.65 eV"}, "hole barrier": {"bar": "missed, with an error in a change of substrate of 0.80 eV, against a bar of 0.40 and 1.71 for predicting no change", "least_change_taken_as_resolved": "0.8 eV"}}, "failed": {"a barrier's change between two metals on one substrate": "an error of 0.44 eV, against a bar of 0.40 and 0.38 for predicting no change", "work of separation": "an error in a change of 1.04 J/m², against a bar of 0.45 and 0.54 for predicting no change"}}, "warnings": ["Nothing tests whether the two crystals would react, or whether this interface could be grown. Other faces, endings or oxygen contents can give very different values."], "caution": "Some of these results are doubtful; see the notes after them.", "substrate": {"formula": "HgF2", "space_group": "Fm-3m", "lattice_lengths_A": [5.54, 5.54, 5.54], "face": "(111)", "cells_in_the_ending": 1, "outer_planes_before_relaxing": "F, Hg at 0.8 Å, F at 1.6 Å", "hse06_gap_eV": 2.48, "r2scan_rvv10_gap_without_spin_orbit_coupling_eV": 1.44, "spin_orbit_coupling_included": true, "bare_ionisation_energy_eV": 8.75, "bare_electron_affinity_eV": 6.27}, "film": {"formula": "V3Sb", "space_group": "Pm-3n", "lattice_lengths_A": [4.899, 4.899, 4.899], "face": "(111)", "cells_in_the_ending": 1, "outer_planes_before_relaxing": "V₃, Sb at 0.7 Å, V₃ at 1.4 Å, Sb at 2.1 Å", "note": "The lattice lengths are the unstrained crystal's, and the bare levels the strained film's.", "bare_work_function_eV": 3.94}, "fit": "1 cell of V₃Sb(111) on 3 of HgF₂(111), with [1-10] along [1-21], in 39.9 Å² and 99 atoms; the film is strained by −2.1% and −2.1% in the plane and +1.8% along its normal", "values": {"electron_barrier_eV": -0.46, "hole_barrier_eV": 2.94, "work_of_separation_J_per_m2": 4.26, "shortest_distance_across_A": 1.84, "interface_dipole_eV": -1.87}, "standard_errors": {"electron_barrier_eV": 0.46, "hole_barrier_eV": 0.46, "interface_dipole_eV": 0.46}, "definitions": {"electron_barrier_eV": "The substrate's conduction edge less the Fermi level.", "hole_barrier_eV": "The Fermi level less the substrate's valence edge.", "work_of_separation_J_per_m2": "The energy to part the interface into two relaxed slabs, with the film still strained.", "shortest_distance_across_A": "The shortest distance between an atom of the substrate and one of the film.", "interface_dipole_eV": "How far joining raises the film's levels against the substrate's, from where a common vacuum level puts them.", "standard_errors": "Rough allowances for tied endings, a field in a slab, charge in r²SCAN's bands or a semimetal's gap on the k-mesh. They aren't statistical, and leave out the method's own error."}, "search": ["the learned potential PET-MAD, with D3's dispersion, relaxed 32 placings of 2 pairs of endings, and has a work of separation of 4.54 J/m² for this one", "HgF₂ ends, before relaxing and in one cell of its face, in F, Hg at 0.8 Å, F at 1.6 Å", "V₃Sb ends, before relaxing and in one cell of its face, in V₃, Sb at 0.7 Å, V₃ at 1.4 Å, Sb at 2.1 Å"], "other_endings": [], "bonding": "shortest distance across 1.84 Å (V–F, the film's atom first); contacts within 1.17 times their covalent radii and 0.7 Å of both atoms' shortest: V–F 20.1 per nm² at 1.84–2.09 Å", "structure": {"cell_A": [[0.0, 6.785, 0.0], [-5.876, -3.393, 0.0], [0.0, 0.0, 48.0]], "symbols": "F Hg F F Hg F F Hg F F Hg F F Hg F F Hg F F Hg F F Hg F F Hg F F Hg F F Hg F F Hg F F Hg F F Hg F F Hg F F Hg F F Hg F F Hg F F Hg F F Hg F F Hg F Sb V V V Sb V V V Sb V V V Sb V V V Sb V V V Sb V V V Sb V V V Sb V V V Sb V V V", "substrate_atoms": 63, "positions_from_the_learned_potential_A": [[-3.92, 2.27, 6.53], [-3.92, 0.01, 7.29], [-1.96, 1.14, 8.09], [-3.92, 0.0, 9.73], [-1.96, 1.13, 10.5], [-3.92, 2.26, 11.3], [-1.96, 1.13, 12.9], [-3.92, 2.26, 13.7], [-3.92, -0.0, 14.5], [-3.92, 2.26, 16.1], [-3.92, -0.0, 16.9], [-1.96, 1.13, 17.7], [-3.92, -0.0, 19.3], [-1.96, 1.13, 20.1], [-3.92, 2.26, 20.9], [-2.2, 1.06, 22.65], [-3.89, 2.38, 23.31], [-2.07, -0.82, 25.45], [-4.25, 2.27, 25.71], [-3.72, 0.07, 26.79], [-0.75, 0.44, 29.12], [-0.0, 2.27, 6.53], [-0.0, 0.01, 7.29], [-3.92, -2.26, 8.09], [-0.0, 0.0, 9.73], [-3.92, 4.52, 10.5], [-0.0, 2.26, 11.3], [-3.92, 4.52, 12.9], [-5.88, -1.13, 13.7], [0.0, 0.0, 14.5], [-5.88, -1.13, 16.1], [0.0, 0.0, 16.9], [-3.92, 4.52, 17.7], [0.0, 0.0, 19.3], [-3.92, 4.52, 20.1], [-5.88, -1.13, 20.9], [-3.86, -2.14, 22.57], [-0.14, 2.23, 23.18], [-5.87, -3.37, 23.85], [-4.99, -0.85, 25.21], [-0.03, 0.28, 26.25], [-3.75, 4.36, 27.71], [-1.96, -1.12, 6.53], [-1.96, 3.4, 7.29], [-0.0, 4.53, 8.09], [-1.96, 3.39, 9.73], [-0.0, 4.52, 10.5], [-1.96, 5.65, 11.3], [-5.88, 1.13, 12.9], [-1.96, -1.13, 13.7], [-1.96, 3.39, 14.5], [-1.96, -1.13, 16.1], [-1.96, 3.39, 16.9], [-5.88, 1.13, 17.7], [-1.96, 3.39, 19.3], [-5.88, 1.13, 20.1], [-1.96, -1.13, 20.9], [-5.76, 1.04, 22.6], [-1.89, 5.5, 23.27], [-1.92, 3.24, 24.43], [-0.39, 4.57, 27.64], [-1.73, 2.36, 26.62], [-4.26, 2.24, 28.71], [-5.82, -3.28, 41.47], [-0.55, 4.27, 40.55], [-3.23, 4.28, 40.55], [-1.9, 1.96, 40.55], [-3.85, 0.11, 40.06], [-1.36, 5.98, 39.26], [-4.31, 2.73, 39.26], [-0.01, 1.8, 39.26], [-1.89, 3.5, 38.38], [-2.42, 0.93, 37.81], [-5.28, 0.93, 37.81], [-3.85, -1.54, 37.81], [-5.81, -3.28, 37.1], [-3.36, 2.65, 36.34], [-0.42, 2.66, 36.34], [-1.9, 5.2, 36.34], [-3.85, 0.11, 35.65], [-4.36, -2.45, 34.93], [-1.38, 0.94, 34.93], [-5.81, 1.83, 34.93], [-1.89, 3.51, 34.21], [-5.31, -0.74, 33.53], [-2.39, -0.73, 33.52], [-3.84, 1.79, 33.51], [-5.81, -3.28, 32.78], [-0.44, 4.36, 32.07], [-3.37, 4.33, 32.07], [-1.9, 1.81, 32.1], [-3.87, 0.09, 31.42], [-1.44, -0.67, 30.66], [-4.39, 2.58, 30.68], [-5.72, -1.69, 30.51], [-1.88, 3.52, 29.99], [-2.66, 1.06, 29.14], [-5.33, 0.65, 29.14], [-3.76, -1.37, 29.17]], "relaxed_positions_A": [[-3.92, 2.27, 6.53], [-3.92, 0.01, 7.29], [-1.96, 1.14, 8.09], [-3.92, 0.0, 9.73], [-1.96, 1.13, 10.5], [-3.92, 2.26, 11.3], [-1.96, 1.13, 12.9], [-3.92, 2.26, 13.7], [-3.92, 0.0, 14.5], [-3.92, 2.26, 16.1], [-3.92, 0.0, 16.9], [-1.96, 1.13, 17.7], [-3.92, 0.0, 19.3], [-1.96, 1.13, 20.1], [-3.92, 2.26, 20.9], [-2.14, 1.06, 22.62], [-3.84, 2.37, 23.29], [-2.07, -0.69, 25.39], [-4.24, 2.14, 25.62], [-3.7, 0.03, 26.86], [-0.72, 0.44, 29.07], [-0.0, 2.27, 6.53], [-0.0, 0.01, 7.29], [-3.92, -2.26, 8.09], [-0.0, 0.0, 9.73], [-3.92, 4.52, 10.5], [0.0, 2.26, 11.3], [-3.92, 4.52, 12.9], [-5.88, -1.13, 13.7], [0.0, 0.0, 14.5], [-5.88, -1.13, 16.1], [0.0, 0.0, 16.9], [-3.92, 4.52, 17.7], [0.0, 0.0, 19.3], [-3.92, 4.52, 20.1], [-5.88, -1.13, 20.9], [-3.84, -2.13, 22.56], [-0.09, 2.24, 23.21], [-5.84, -3.38, 23.82], [-5.02, -0.99, 25.3], [-0.01, 0.16, 26.2], [-4.02, 4.33, 27.67], [-1.96, -1.12, 6.53], [-1.96, 3.4, 7.29], [-0.0, 4.53, 8.09], [-1.96, 3.39, 9.73], [-0.0, 4.52, 10.5], [-1.96, 5.65, 11.3], [-5.88, 1.13, 12.9], [-1.96, -1.13, 13.7], [-1.96, 3.39, 14.5], [-1.96, -1.13, 16.1], [-1.96, 3.39, 16.9], [-5.88, 1.13, 17.7], [-1.96, 3.39, 19.3], [-5.88, 1.13, 20.1], [-1.96, -1.13, 20.9], [-5.71, 1.03, 22.59], [-1.85, 5.5, 23.23], [-1.88, 3.29, 24.4], [-0.36, 4.65, 27.59], [-1.68, 2.35, 26.63], [-4.24, 2.24, 28.71], [-5.86, -3.27, 41.46], [-0.59, 4.28, 40.54], [-3.27, 4.29, 40.54], [-1.94, 1.97, 40.54], [-3.89, 0.12, 40.06], [-1.4, 6.0, 39.25], [-4.35, 2.74, 39.26], [-0.05, 1.81, 39.25], [-1.93, 3.51, 38.37], [-2.46, 0.95, 37.8], [-5.31, 0.95, 37.8], [-3.89, -1.53, 37.81], [-5.85, -3.27, 37.09], [-3.4, 2.66, 36.33], [-0.45, 2.67, 36.33], [-1.93, 5.21, 36.33], [-3.89, 0.12, 35.64], [-4.4, -2.44, 34.92], [-1.42, 0.96, 34.92], [-5.84, 1.84, 34.92], [-1.93, 3.52, 34.2], [-5.36, -0.72, 33.51], [-2.42, -0.72, 33.49], [-3.88, 1.81, 33.48], [-5.85, -3.26, 32.77], [-0.48, 4.38, 32.04], [-3.39, 4.33, 32.04], [-1.96, 1.84, 32.04], [-3.92, 0.08, 31.41], [-1.49, -0.62, 30.63], [-4.41, 2.58, 30.67], [-5.77, -1.67, 30.5], [-1.9, 3.57, 29.92], [-2.64, 1.09, 29.16], [-5.32, 0.68, 29.13], [-3.82, -1.42, 29.18]], "largest_force_eV_per_A": 0.072}, "notes_on_the_results": {"known_limit": "The crystals have begun to react or mix, which the values include, where atoms have lost at least half of their shortest bonds to their own crystal and are bonded to the other: 2 F of HgF₂ (from Hg to V). Against measurements of liquid metals on crystals with a gap, this method's works of separation did worse than predicting no change. They are those of ideal, clean faces, and can be many times the measured ones, above all on diamond, SiC and nitrides. Our DFT code often warns that a k-mesh, which is shifted off Γ, lacks the crystal's symmetry. For 107 bulk crystals with that warning, the HSE06 gaps were within 0.1 eV of VASP's. Its effect on the slabs is untested.", "warnings": ["The Fermi level has reached r²SCAN's own conduction band, whose carriers hold it back, so the barriers are less sure. The edges are read just behind the relaxed atoms.", "A negative barrier's size isn't reliable, since the edges were corrected after the charge had settled, and the k-mesh misses the band's extremum. It means that there is little or no barrier, and that the other is about the gap.", "The joined cell has rearranged, moving an atom of F in HgF₂ by 2.7 Å, and another search could end elsewhere."]}, "run_times": ["structure search with the learned potential PET-MAD and D3 (99 atoms): 400 s on 16 vCPUs (AMD EPYC).", "r²SCAN+rVV10 potentials and edges of a bulk crystal in our DFT code (3 atoms): 5 s on 16 vCPUs (AMD EPYC).", "HSE06 band edges of a bulk crystal in our DFT code (3 atoms): 7 s on 16 vCPUs (AMD EPYC).", "r²SCAN+rVV10 relaxation of a slab in our DFT code, 3 runs (36 to 99 atoms): 72 to 441 s each on 16 vCPUs (AMD EPYC, Intel Xeon).", "r²SCAN+rVV10 single point of a slab in our DFT code, 3 runs (36 to 99 atoms): 45 to 302 s each on 16 vCPUs (AMD EPYC)."]}